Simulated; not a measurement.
{"film": "amorphous InGaZnO₄ (cooled at 3 K/ps)", "defect": "an added N₂ molecule", "series": "N₂ molecules in amorphous InGaZnO₄ (cooled at 3 K/ps), from site to site", "method": "Plane-wave PAW DFT in our DFT code, at the one k-point (¼, ¼, ¼) and at the film's own fixed lattice. r²SCAN found the structures, with the middle of a smooth cutoff at 330 eV in the searches and then at 540 eV. HSE06, DD-PBE0 and HISS are single points at those structures, at 510 eV. DD-PBE0 has 1/ε∞ = 0.275 of exact exchange, by the film's calculated ε∞, and HISS is a double range-separated hybrid. An even number of electrons was relaxed without spin, and then tested for a lower magnetic state in r²SCAN, but not in the hybrids. \"HSE06, relaxed\" is no single point, but has each structure converged again in HSE06. At each charge DFT relaxed starting structures about the site. Where a first round of those gave a form of the wanted sort, with an even number of electrons, a learned potential proposed more. The lowest form of that sort was taken, which needn't be the lowest in the cell. Where hops were searched, it then settled, step by step, into any lower minimum that it reaches with its charge kept, either over less than 0.2 eV or, if that minimum is no hop away, by a way no higher than its lowest hop. The film wasn't annealed about it. Only whole, neutral N₂ was searched. The first starts lay within about 3.5 Å of the chosen O, and were followed wherever they relaxed to. No dispersion correction was added, which would lower a molecule's energy in the film. Its turning and rattling are treated as harmonic vibrations, which is crude in a wide void. A hop moves the defect by over 1.5 Å, or changes which anions are bonded to each other. It keeps its charge all the way, and in r²SCAN has a barrier back of at least 0.15 eV. Ways on which the charge leaves for a band weren't aimed at, and don't count. A hop may only cross the void that it's in, and leaving that can take several times as much, so the lowest doesn't show how mobile it is. It starts beside its cell's widest void, so the barriers to leaving that are probably higher than those between narrower places. A hop's barrier is r²SCAN's highest saddle over the start, with no zero-point energy or correction for images. Where it has several, those within 0.1 eV of that one were tested too, and some lower ones, as where its prefactor is large. Its rate adds the waiting time over any of them that lengthens the wait by a quarter or more in some method. An untested one may still be the slowest. A rate is along that one way, and counts no time in any minimum but the start. A hop's end may fall further. A single hop may be undone, so these aren't the activation energies of diffusion. Climbing-image nudged elastic bands (NEBs) ran towards the likeliest neighbouring minima. A saddle was sought at each hump, and any that converged was relaxed down both sides, until saddles, or NEBs with no hump, joined the two ends, or a few rounds had run. The lowest hops found are given, with each sort of end in turn. Rates are from harmonic transition-state theory with quantum modes and no thermal expansion, times Skodje and Truhlar's tunnelling factor for a parabolic barrier. A prefactor is one saddle's rate divided by exp(−barrier/kT), so it includes the zero-point energy, which the barrier leaves out. Every method's rate has r²SCAN's prefactor, in which any other mode within 15 cm⁻¹ of zero counts as 15. The modes are the whole cell's, at the lower cutoff. Structures and charges are r²SCAN's. A way that was still unjoined after a few rounds of NEBs was dropped, unless those put it under every joined hop, in which case more were run. In, Ga and Zn count as bonded to O, F or N within 2.65, 2.35 and 2.5 Å, and to Cl within 0.35 more. Two anions are bonded within 2.1 Å, or 2.3 with Cl. A metal's count of O leaves out an added O₂. Its bond to O is broken or made if it passes that length by 0.15 Å on both sides.", "film's_making": "The film is modelled by 8 cubic, periodic and stoichiometric cells of 168 atoms, with no surface and no hydrogen of their own. A learned potential cooled each from a melt, at 3 K/ps from 1,900 to 700 K, at no pressure. r²SCAN relaxed the cells to zero pressure, though a cube keeps a shear stress of about 1 GPa, and aged them: it put a vacancy (neutral, and +2) or a proton at each O, or a hydride beside each metal atom, relaxed, undid that and relaxed again, and kept any form that was over 0.04 eV lower with no O–O or metal–metal bond. A wider search can still find lower ones. A sputtered or ALD film isn't made so, and its structure may differ.", "known_errors": "At 14 sites of seven such defects in two compositions, r²SCAN's search was repeated with about twice the starts and paths. Two, of F and Cl in an O's place, found lower starts and hadn't ended. Of the others' 14 lowest barriers, eight stayed within 0.05 eV, and six fell, by 3 to 23%, so a lower hop is often missed. Converged again in cells four times as large, in r²SCAN at the lower cutoff, 13 barriers moved by 0.06 eV (root mean square; 4% of their mean), and one of them by about 20%. Another, which moves 26 atoms, didn't converge there. At the same structures, 94 r²SCAN barriers, none of them O₂'s, differed in VASP by 0.05 eV (root mean square; 4% of their mean), and the oxide ion's by 9%. Against the RPA at the same structures, 131 barriers of F, Cl, N₂ and the oxide ion differed by 8% in r²SCAN, 4% in HSE06, 5% in DD-PBE0 and 14% in HISS (root mean squares, over their mean of 1.3 eV). These defects' prefactors weren't tested, and nor was the harmonic approximation.", "lab_check": "We know of no measured barrier or rate that is surely this defect's, so these values are unchecked.", "cell": {"atoms": "In24 Ga24 Zn24 O96", "side_Å": 12.88, "film's_density_g/cm³": 5.88}, "site": "cell 5, site 153, an O that was chosen beside its cell's widest void", "charges": [{"charge": "0", "start": {"it_is": "an N₂ molecule", "bonds": ["N–N at 1.097 Å"], "its_anions": [{"atom": "N", "its_metals_(and_how_many_O_each_has)": "none", "Bader_charge_e": 0.01}, {"atom": "N", "its_metals_(and_how_many_O_each_has)": "none", "Bader_charge_e": -0.11}]}, "search": "24 relaxations at neighbouring places, 9 NEBs and 8 saddles, some of which may be the same", "hops": [{"hop": "N₂ moves to another place", "its_move_Å": 4.34, "saddles_on_the_way": 2, "film's_change": {"furthest_move": "N by 4.48 Å", "move_over_0.5_Å": "2 N, 2 O, 1 In and 1 Ga", "bonds_broken": "1 In–O, 1 Ga–O and 1 Zn–O", "bonds_made": "2 In–O and 1 Ga–O"}, "saddle": {"its_unstable_mode_moves_most": "N", "bonds": ["N–N at 1.097 Å"], "its_anions": [{"atom": "N", "its_metals_(and_how_many_O_each_has)": "none", "Bader_charge_e": 0.0}, {"atom": "N", "its_metals_(and_how_many_O_each_has)": "none", "Bader_charge_e": -0.09}], "atoms_within_3.5_Å_of_the_moving_N_xyz": "N 0.00 0.00 0.00; N -1.05 0.23 0.20; Zn -0.24 -2.31 -0.96; O 1.24 2.12 -0.80; O -0.87 -0.86 -2.28; O -0.99 -1.49 1.95; O -0.01 1.50 2.20; In -1.12 1.38 -2.35; In 1.79 2.04 1.25; Ga -0.61 -0.05 3.01; O 1.31 -2.80 -0.07; Ga 2.19 1.21 -2.11; O 2.78 -0.48 -1.77; O -2.55 2.07 -0.96; Zn -2.55 -2.09 1.05; Ga 2.80 -1.96 -0.63", "imaginary_wavenumber_cm⁻¹": 85}, "end": {"it_is": "an N₂ molecule", "bonds": ["N–N at 1.099 Å"], "its_anions": [{"atom": "N", "its_metals_(and_how_many_O_each_has)": "Zn at 2.36 Å (4 O)", "Bader_charge_e": -0.05}, {"atom": "N", "its_metals_(and_how_many_O_each_has)": "In at 2.64 Å (5 O)", "Bader_charge_e": -0.07}]}, "end_over_the_start_eV": {"r²SCAN": 0.2, "HSE06": 0.25, "DD-PBE0": 0.26, "HISS": 0.26, "HSE06, relaxed": 0.25}, "barrier_eV": {"r²SCAN": 0.91, "HSE06": 0.88, "DD-PBE0": 0.87, "HISS": 0.83, "HSE06, relaxed": 0.87}, "barrier's_range_across_methods": {"eV": 0.08, "percent_of_their_mean": 10}, "zero-point_change_eV": 0.03, "rates": {"100 °C": {"prefactor_THz": 1.9, "log10_of_the_rate_per_second": {"r²SCAN": -0.1, "HSE06": 0.4, "DD-PBE0": 0.5, "HISS": 1.1, "HSE06, relaxed": 0.5}, "range_in_decades": 1.1}, "250 °C": {"prefactor_THz": 2.3, "log10_of_the_rate_per_second": {"r²SCAN": 3.6, "HSE06": 3.9, "DD-PBE0": 4.0, "HISS": 4.4, "HSE06, relaxed": 4.0}, "range_in_decades": 0.8}, "400 °C": {"prefactor_THz": 2.5, "log10_of_the_rate_per_second": {"r²SCAN": 5.6, "HSE06": 5.8, "DD-PBE0": 5.9, "HISS": 6.2, "HSE06, relaxed": 5.9}, "range_in_decades": 0.6}}}], "notes": ["While its hops were searched, it settled 0.14 eV under the first search's lowest form, in r²SCAN, and they start from there."]}], "note_on_the_runs": "A run of rough relaxations has up to four, with the time of all and the steps of the longest.", "run_times": ["rough r²SCAN relaxations of a search, in our DFT code, 6 runs (170 atoms): 686 to 1,349 s each on 4 vCPUs (AMD EPYC, Intel Xeon).", "rough r²SCAN bands, with their saddles and descents, in our DFT code, 9 runs (170 atoms): 576 to 4,138 s each on 4 vCPUs (AMD EPYC, Intel Xeon).", "r²SCAN saddle search and single point, in our DFT code (170 atoms): 368 s on 8 vCPUs (Intel Xeon).", "single points in HSE06, DD-PBE0, HISS, with the search for lower states, in our DFT code, 2 runs (170 atoms): 40 to 46 s each on one H100.", "HSE06 saddle search and single point, in our DFT code (170 atoms): 33 s on one H100.", "r²SCAN relaxation and single point, in our DFT code (170 atoms): 244 s on 8 vCPUs (AMD EPYC).", "HSE06 relaxation and single point, in our DFT code (170 atoms): 35 s on one H100.", "the whole cell's rough r²SCAN force constants, by finite differences, in our DFT code, 2 runs (170 atoms): 222 to 290 s each on one H100."]}